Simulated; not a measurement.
{"series": "added HBr (6 for each (1×1) cell), on bare (111) faces of the class: oxide", "what_changes": "the material, and with it the slab's cell and thickness", "about": "These values are gathered from the members' own records, and the series may have further members that aren't given here. A pair of members is compared in the methods that have both. The methods disagree on it if two put it in opposite orders, each by more than any stated margin, and it's otherwise too close to tell if one is within that margin. Signs are counted likewise. A percentage is null where the mean size is within the margin. Agreement between methods doesn't show that they're right.", "quantities": [{"quantity": "the mean energy of HBr(g) → HBr(surface, split or whole), in eV", "methods_and_checks": ["r²SCAN+rVV10, on the lowest structures that a search on learned potentials and DFT's relaxations found. A mean or a change counts from the starting surface. RPBE, rev-vdW-DF2 and HSE06 are single points on the r²SCAN+rVV10 structures and lattice, and of those only rev-vdW-DF2 has dispersion. The cell keeps the untreated lattice, so a modified layer can be strained. Energies have no zero-point, thermal or spin–orbit terms, and none is a barrier. These values haven't been checked against measurements."], "members": [{"member": "bare bixbyite In₂O₃(111), at 3.4 per nm²", "note": "The added atoms lie on the surface, and break none of its back bonds. Still whole: 0 of the 6 HBr.", "r²SCAN+rVV10": -2.3, "RPBE": -1.41, "rev-vdW-DF2": -1.98, "HSE06": -1.96}, {"member": "bare bixbyite Y₂O₃(111), at 3.1 per nm²", "note": "Back bonds broken in the cell: 2. Added atoms that lie beneath a neighbour, other than H on N, O or a halogen: 0. Still whole: 0 of the 6 HBr. New bonds among the surface's own atoms: 4 Y–O.", "r²SCAN+rVV10": -2.98, "RPBE": -2.03, "rev-vdW-DF2": -2.64, "HSE06": -2.63}], "agreement": {"margin": 0.03, "all methods": {"on_each_member's_sign": {"agree": 2, "disagree": 0}, "on_each_pair's_order": {"agree": 1, "disagree": 0}}, "RPBE against r²SCAN+rVV10": {"on_each_member's_sign": {"agree": 2, "disagree": 0}, "on_each_pair's_order": {"agree": 1, "disagree": 0}, "mean_difference": 0.92, "mean_absolute_difference_as_percent_of_the_mean_size": 34.8, "mean_absolute_difference_in_changes_between_members_as_percent_of_their_mean_size": 8.8}, "rev-vdW-DF2 against r²SCAN+rVV10": {"on_each_member's_sign": {"agree": 2, "disagree": 0}, "on_each_pair's_order": {"agree": 1, "disagree": 0}, "mean_difference": 0.33, "mean_absolute_difference_as_percent_of_the_mean_size": 12.5, "mean_absolute_difference_in_changes_between_members_as_percent_of_their_mean_size": 2.9}, "HSE06 against r²SCAN+rVV10": {"on_each_member's_sign": {"agree": 2, "disagree": 0}, "on_each_pair's_order": {"agree": 1, "disagree": 0}, "mean_difference": 0.345, "mean_absolute_difference_as_percent_of_the_mean_size": 13.1, "mean_absolute_difference_in_changes_between_members_as_percent_of_their_mean_size": 1.5}}}, {"quantity": "the rise of the vacuum level over the slab's inside, in eV", "methods_and_checks": [{"for": ["bare bixbyite In₂O₃(111), at 3.4 per nm²"], "about": "r²SCAN+rVV10, on the lowest structures that a search on learned potentials and DFT's relaxations found. A mean or a change counts from the starting surface. RPBE, rev-vdW-DF2 and HSE06 are single points on the r²SCAN+rVV10 structures and lattice, and of those only rev-vdW-DF2 has dispersion. The cell keeps the untreated lattice, so a modified layer can be strained. Energies have no zero-point, thermal or spin–orbit terms, and none is a barrier. These values haven't been checked against measurements."}, {"for": ["bare bixbyite Y₂O₃(111), at 3.1 per nm²"], "about": "r²SCAN+rVV10, on the lowest structures that a search on learned potentials and DFT's relaxations found. A mean or a change counts from the starting surface. RPBE, rev-vdW-DF2 and HSE06 are single points on the r²SCAN+rVV10 structures and lattice, and of those only rev-vdW-DF2 has dispersion. The cell keeps the untreated lattice, so a modified layer can be strained. Energies have no zero-point, thermal or spin–orbit terms, and none is a barrier. These values haven't been checked against measurements. A rebuilt layer's shift of levels depends on the structure that its search ended in, which all the methods share. In 76 such layers a second search moved it by a mean 22% (0.24 eV) in r²SCAN+rVV10, and by up to 2 eV, with a change of sign. It moved 78 plain overlayers' shifts by a mean 4%, and seven of those by 0.05 to 0.5 eV."}], "members": [{"member": "bare bixbyite In₂O₃(111), at 3.4 per nm²", "r²SCAN+rVV10": 0.87, "RPBE": 0.88, "rev-vdW-DF2": 0.74, "HSE06": 0.96}, {"member": "bare bixbyite Y₂O₃(111), at 3.1 per nm²", "r²SCAN+rVV10": 0.44, "RPBE": 0.47, "rev-vdW-DF2": 0.36, "HSE06": 0.45}], "agreement": {"margin": 0.03, "all methods": {"on_each_member's_sign": {"agree": 2, "disagree": 0}, "on_each_pair's_order": {"agree": 1, "disagree": 0}}, "RPBE against r²SCAN+rVV10": {"on_each_member's_sign": {"agree": 2, "disagree": 0}, "on_each_pair's_order": {"agree": 1, "disagree": 0}, "mean_difference": 0.02, "mean_absolute_difference_as_percent_of_the_mean_size": 3.1, "mean_absolute_difference_in_changes_between_members_as_percent_of_their_mean_size": 4.7}, "rev-vdW-DF2 against r²SCAN+rVV10": {"on_each_member's_sign": {"agree": 2, "disagree": 0}, "on_each_pair's_order": {"agree": 1, "disagree": 0}, "mean_difference": -0.105, "mean_absolute_difference_as_percent_of_the_mean_size": 16.0, "mean_absolute_difference_in_changes_between_members_as_percent_of_their_mean_size": 11.6}, "HSE06 against r²SCAN+rVV10": {"on_each_member's_sign": {"agree": 2, "disagree": 0}, "on_each_pair's_order": {"agree": 1, "disagree": 0}, "mean_difference": 0.05, "mean_absolute_difference_as_percent_of_the_mean_size": 7.6, "mean_absolute_difference_in_changes_between_members_as_percent_of_their_mean_size": 18.6}}}]}